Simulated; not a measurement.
{"property": "binding of a point defect to a dislocation", "host": "Nb", "host_structure": "bcc", "dislocation": "1/2⟨111⟩ screw dislocation", "burgers_vector": "1/2⟨111⟩, 2.83 Å long", "line": "⟨111⟩", "defect": "interstitial S", "series": ["Interstitials at the 1/2⟨111⟩ screw dislocation in Nb, by defect", "Interstitial S at the dislocations of Nb, by dislocation", "Interstitial S at the 1/2⟨111⟩ screw dislocation in bcc elements, by host"], "definition": "The defect's energy in the perfect crystal less that at its best place found at the core, each over the same cell without it, so that a positive value means attraction. The defect is defined by the atoms added and removed, and may take any shape.", "cell": "A periodic cell of 405 atoms, 8.5 Å long along the line, has two straight dislocations of opposite sign. Each lies 20 Å from the nearest other, and the cell was strained to cancel its mean normal stresses across the line, which leaves shear stresses of up to 0.1 GPa. One dislocation takes the defect.", "method": "Plane-wave PAW DFT in our DFT code, at 0 K, with no vibrations or spin–orbit coupling. Every run has a cutoff of 330 eV (the middle of its fade, and below the program's default for many elements) and Gaussian smearing of 0.25 eV. PBEsol relaxed the structures, at its own lattice. The values in r²SCAN and RPBE are single points on those, scaled to each one's own volume. Each supercell's energy follows our DFT code's search for lower electronic states, magnetic ones included. The reference is a perfect supercell of 216 atoms with the same length along the line. Forces are under 0.02 eV/Å, with the atoms over 11 Å across the line from the defect held, on a 1×1×2 k-mesh that is shifted by a quarter step. Half-shifted meshes of 2×2×7 and 3×3×7 in the two cells, run from the same moments with no new search, change PBEsol's binding by +0.03 eV, which is added to each method's value. They also decide between places within 0.08 eV.", "search": "At the core the learned potential PET-MAD made 85 relaxations, from unlike hollows and other places and from random leaps. DFT relaxed 1 structures: the lowest of those. The perfect crystal was searched likewise, with 1 in DFT.", "known_errors": "This kind of calculation narrowly missed its check against measurements. r²SCAN gave 9 of 13 bindings within a factor of 1.5 (median error 18%), while H in Al, N in Fe, O in Ta and Ag in Al were 36 to 70% too weak. Differences between like cases had 13 of 16 signs right, but a median error of 53%, where 50% was allowed. That covers only the hosts Al, Fe, Ni, Cu, Ag, Ta and W. In a test with embedded-atom potentials, this cell bound a vacancy 1% more strongly in W and 7% more strongly in Fe than a cell over twice as wide. In 5 DFT repeats, a line at least half as long again changed the binding by 0.015 eV (3%) on average. In 11 random cases, a search twice as wide and from another seed changed none by over 0.03 eV (3%). On nine bindings in Al, Cu, Mo and W, eight of them in smaller cells, r²SCAN in VASP differed by 0.012 eV (2%) on average, and by at most 0.035 eV (9%). On 27 in Al, Nb and Ta it differed by 0.029 eV (4%) on average, and most for Fe, whose moments differed too: by 0.12 eV (14%) in Ta, and by 0.23 eV in Nb, where our DFT code found no binding. In 58 tests of r²SCAN, PBEsol and RPBE on small cells, these settings gave forces within 0.5% of those at 600 eV with the default cores.", "binding_energy_eV": {"PBEsol": 0.63, "r²SCAN": 0.48, "RPBE": 0.54}, "agreement": "All find attraction. They span 0.15 eV, or 27% of their mean size.", "structures_in_PBEsol": {"about": "Of the main states. Atoms are given in Å from the guest, with z along the line, and at the core y normal to {110}. The crystal's nearest neighbours are 2.83 Å apart. An interstitial's clean site is the six nearest atoms of the clean cell. A Löwdin charge depends on its basis, and suits only a comparison of the two places.", "clean_core": {"atoms_unlike_the_crystal's_by_common_neighbour_analysis_in_2.83_ang_of_line": {"other": 3}}, "at_the_core": {"ang_from_the_core's_middle": 1.3, "clean_site's_Voronoi_volume_percent_over_the_crystal's": 2.1, "nearest_atoms": "7 Nb at 2.33–2.79 Å", "host_atoms_that_moved_over_0.3_bonds": 0, "Lowdin_charge_e": 0.16, "moment_added_to_the_cell_muB": 0.0, "atoms": ["S 0.00 0.00 0.00", "Nb 1.47 1.19 -1.36", "Nb -0.29 -1.86 1.38", "Nb -0.23 -1.53 -1.83", "Nb 1.20 0.97 1.84", "Nb -1.70 0.94 1.49", "Nb -1.62 1.04 -1.52", "Nb 2.42 -1.39 0.00", "Nb -2.94 -1.44 -0.11", "Nb -0.17 3.29 0.10", "Nb 2.52 -1.43 -2.85", "Nb 2.51 -1.45 2.85", "Nb 1.17 -3.86 0.52", "Nb 3.93 0.94 -0.51", "Nb -1.62 -3.78 -0.73", "Nb 2.49 3.30 0.72"]}, "in_the_perfect_crystal": {"nearest_atoms": "6 Nb at 2.24–2.38 Å", "host_atoms_that_moved_over_0.3_bonds": 0, "Lowdin_charge_e": 0.23, "moment_added_to_the_cell_muB": 0.0, "atoms": ["S 0.00 0.00 0.00", "Nb 0.91 1.58 1.30", "Nb -0.91 -1.58 -1.30", "Nb -0.69 -1.20 1.92", "Nb 0.69 1.20 -1.92", "Nb 2.06 -1.19 0.00", "Nb -2.06 1.19 0.00", "Nb 2.01 -1.19 -2.85", "Nb -2.01 1.19 2.85", "Nb 2.04 -1.15 2.85", "Nb -2.04 1.15 -2.85", "Nb 3.38 1.18 -0.92", "Nb -3.38 -1.18 0.92", "Nb 0.67 -3.52 0.92", "Nb -0.67 3.52 -0.92", "Nb 0.70 1.21 3.89", "Nb -0.70 -1.21 -3.89", "Nb 2.09 3.61 0.00", "Nb -2.09 -3.61 -0.01", "Nb 3.48 1.20 1.96", "Nb -3.48 -1.20 -1.96", "Nb -0.70 3.62 1.97", "Nb 0.70 -3.62 -1.97"]}}, "run_times": ["PBEsol relaxation of the host alone in the dipole's cell, with a search for lower electronic states, in our DFT code (405 atoms): 86 s on one H200.", "a search of a defect's sites and shapes, with the learned potential PET-MAD, 2 runs (216 to 405 atoms): 277 to 324 s each on 16 vCPUs (Intel Xeon).", "PBEsol relaxation of the defect in the dipole's cell, with a search for lower electronic states, in our DFT code (406 atoms): 78 s on one H100.", "PBEsol single point of the host alone in the dipole's cell, on a finer mesh, in our DFT code (405 atoms): 27 s on one H200.", "PBEsol single point of the defect in the dipole's cell, on a finer mesh, in our DFT code (406 atoms): 31 s on one H100.", "r²SCAN single point of the defect in the dipole's cell, with a search for lower electronic states, in our DFT code (406 atoms): 124 s on one H100.", "r²SCAN single point of the host alone in the dipole's cell, with a search for lower electronic states, in our DFT code (405 atoms): 124 s on one H100.", "RPBE single point of the defect in the dipole's cell, with a search for lower electronic states, in our DFT code (406 atoms): 69 s on one H100.", "RPBE single point of the host alone in the dipole's cell, with a search for lower electronic states, in our DFT code (405 atoms): 76 s on one H200.", "PBEsol relaxation of the host alone in the perfect supercell, with a search for lower electronic states, in our DFT code (216 atoms): 707 s on 16 vCPUs (AMD EPYC).", "PBEsol relaxation of the defect in the perfect supercell, with a search for lower electronic states, in our DFT code (217 atoms): 33 s on one H100.", "PBEsol single point of the host alone in the perfect supercell, on a finer mesh, in our DFT code (216 atoms): 22 s on one H200.", "PBEsol single point of the defect in the perfect supercell, on a finer mesh, in our DFT code (217 atoms): 20 s on one H100.", "r²SCAN single point of the defect in the perfect supercell, with a search for lower electronic states, in our DFT code (217 atoms): 41 s on one H100.", "r²SCAN single point of the host alone in the perfect supercell, with a search for lower electronic states, in our DFT code (216 atoms): 1,597 s on 16 vCPUs (AMD EPYC).", "RPBE single point of the defect in the perfect supercell, with a search for lower electronic states, in our DFT code (217 atoms): 25 s on one H100.", "RPBE single point of the host alone in the perfect supercell, with a search for lower electronic states, in our DFT code (216 atoms): 891 s on 16 vCPUs (AMD EPYC)."]}